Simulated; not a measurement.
{"material": "Pnma Ru₂Si(001) on Cmcm Ta₃N₅(001)", "family": "metals on semiconductors and insulators", "design": {"substrate": "Ta3N5", "film": "Ru2Si", "fit": 1}, "method": "One abrupt interface between two stoichiometric slabs in vacuum, at 0 K, with the film strained to the substrate. Indices are on the axes of each space group's standard setting. Each crystal was relaxed beforehand in r²SCAN+rVV10 in VASP. The learned potential PET-MAD ranked its faces and endings, and with D3 chose the arrangement, and but for magnetic metals and some other magnets set the film's thinning and inner displacements and each slab's far face, which DFT holds as they are. r²SCAN+rVV10 in our DFT code (PAW, 480 eV, dipole correction) relaxed up to 6 Å on each side of the interface, and the same atoms of each slab alone, for up to three pairs of endings. The values are those of the pair with the highest work of separation less the cost of its two cuts, which is the potential's less what the bare slabs gain in DFT. Band edges are those of the unstrained bulk crystals in HSE06, plus any spin–orbit shift from r²SCAN in VASP, lined up by the atoms' potentials in each slab's middle, and followed to the interface along any field there.", "check_against_measurements": {"summary": "The barriers were compared with published measurements on 249 pairs, whatever face was measured and with a pair's two barriers related by its measured gap, and were 0.45 eV off for electrons and 0.53 for holes (root mean square), with the largest misses on wide gaps. Their differences between two substrates under one metal beat predicting none, though for electrons only narrowly without the gaps of over 5 eV, but those between two metals on one substrate didn't: they were 0.44 eV off against 0.38, though 70% of those measured at 0.2 eV or more had the right sign. The works were compared with those of 62 pairs, mostly from liquid drops on ceramics or glass and then raised by 28% (the median by which the solid metals' calculated surface energies exceed their liquids' measured surface tensions), and were 0.76 J/m² too high on average, most of all on nitrides, SiC and diamond, and their differences were worse than predicting none (1.04 against 0.54 J/m²). The dipole is unchecked. Where two metals' barriers were calculated to differ by 0.65 eV or more, the measured difference was typically a third of that, so a ranking of metals is the calculation's, and may not hold in real contacts. The 25 electron barriers that were calculated at 0.6 eV or less, with 1.5 eV or more for holes, were 0.5 eV too low on average. About a fifth of the library was added after this comparison: most of its magnets, ordered alloys and semimetals, every crystal of over 24 atoms, and those with Pr, Nd or a noble gas. Eleven electron barriers with those metals, seven of them Cr's, were then 0.77 eV off, or 0.43 without Cr on BN, which was 2.2 eV too low. Three more were stopped unfinished.", "properties": {"electron barrier": {"bar": "missed, with an error in a change of substrate of 0.63 eV, against a bar of 0.40 and 1.31 for predicting no change", "least_change_taken_as_resolved": "0.65 eV"}, "hole barrier": {"bar": "missed, with an error in a change of substrate of 0.80 eV, against a bar of 0.40 and 1.71 for predicting no change", "least_change_taken_as_resolved": "0.8 eV"}}, "failed": {"a barrier's change between two metals on one substrate": "an error of 0.44 eV, against a bar of 0.40 and 0.38 for predicting no change", "work of separation": "an error in a change of 1.04 J/m², against a bar of 0.45 and 0.54 for predicting no change"}}, "known_limit": "Against measurements of liquid metals on crystals with a gap, this method's works of separation did worse than predicting no change. They are those of ideal, clean faces, and can be many times the measured ones, above all on diamond, SiC and nitrides. Our DFT code often warns that a k-mesh, which is shifted off Γ, lacks the crystal's symmetry. For 107 bulk crystals with that warning, the HSE06 gaps were within 0.1 eV of VASP's. Its effect on the slabs is untested.", "warnings": ["Nothing tests how far the two crystals would react in time, or whether this interface could be grown. Other faces, endings or oxygen contents can give very different values."], "substrate": {"formula": "Ta3N5", "space_group": "Cmcm", "lattice_lengths_A": [3.874, 10.24, 10.272], "face": "(001)", "cells_in_the_ending": 1, "outer_planes_before_relaxing": "TaN, N at 0.6 Å, TaN at 2.0 Å", "on_the_relaxed_bare_face": "each element's outermost atom lies at a depth of 0.0 Å for N and 0.2 Å for Ta", "hse06_gap_eV": 2.24, "r2scan_rvv10_gap_without_spin_orbit_coupling_eV": 1.58, "spin_orbit_coupling_included": true, "bare_ionisation_energy_eV": 5.39, "bare_electron_affinity_eV": 3.15}, "film": {"formula": "Ru2Si", "space_group": "Pnma", "lattice_lengths_A": [5.26, 4.004, 7.383], "face": "(001)", "cells_in_the_ending": 1, "outer_planes_before_relaxing": "RuSi, Ru at 1.1 Å, Ru at 1.6 Å, RuSi at 2.6 Å", "on_the_relaxed_bare_face": "each element's outermost atom lies at a depth of 0.0 Å for Ru and 0.1 Å for Si", "note": "The lattice lengths are the unstrained crystal's, and the bare levels the strained film's.", "bare_work_function_eV": 4.79}, "fit": "2 cells of Ru₂Si(001) on 2 of Ta₃N₅(001), with [010] along [100], in 39.7 Å² and 128 atoms; the film is strained by −2.7% and −3.2% in the plane and +3.7% along its normal", "values": {"electron_barrier_eV": 0.32, "hole_barrier_eV": 1.91, "work_of_separation_J_per_m2": 2.31, "shortest_distance_across_A": 2.0, "interface_dipole_eV": 1.31}, "standard_errors": {}, "definitions": {"electron_barrier_eV": "The substrate's conduction edge less the Fermi level.", "hole_barrier_eV": "The Fermi level less the substrate's valence edge.", "work_of_separation_J_per_m2": "The energy to part the interface into two relaxed slabs, with the film still strained.", "shortest_distance_across_A": "The shortest distance between an atom of the substrate and one of the film.", "interface_dipole_eV": "How far joining raises the film's levels against the substrate's, from where a common vacuum level puts them."}, "search": ["the learned potential PET-MAD, with D3's dispersion, relaxed 32 placings, and has a work of separation of 2.46 J/m² for this one", "Ta₃N₅ ends, before relaxing and in one cell of its face, in TaN, N at 0.6 Å, TaN at 2.0 Å", "Ru₂Si ends, before relaxing and in one cell of its face, in RuSi, Ru at 1.1 Å, Ru at 1.6 Å, RuSi at 2.6 Å"], "other_endings": [], "bonding": "shortest distance across 2.00 Å (Ru–N, the film's atom first); contacts within 1.17 times their covalent radii and 0.7 Å of both atoms' shortest: Ru–N 10.1 per nm² at 2.00–2.25 Å, Si–Ta 7.6 per nm² at 2.49–2.77 Å, Ru–Ta 5.0 per nm² at 2.77–3.37 Å", "structure": {"cell_A": [[3.874, 0.0, 0.0], [0.0, 10.24, 0.0], [0.0, 0.0, 53.76]], "symbols": "Ta N N Ta N N N Ta Ta N N Ta N N N Ta Ta N N Ta N N N Ta Ta N N Ta N N N Ta Ta N N Ta N N N Ta Ta N N Ta N N N Ta Ta N N Ta N N N Ta Ta N N Ta N N N Ta Ta N N Ta N N N Ta Ta N N Ta N N N Ta Ru Si Ru Ru Si Ru Ru Si Ru Ru Si Ru Ru Si Ru Ru Si Ru Ru Si Ru Ru Si Ru Ru Si Ru Ru Si Ru Ru Si Ru Ru Si Ru Ru Si Ru Ru Si Ru Ru Si Ru Ru Si Ru", "substrate_atoms": 80, "positions_from_the_learned_potential_A": [[3.87, 1.46, 7.22], [1.93, 2.02, 6.95], [1.94, 4.82, 7.68], [1.94, 3.24, 8.78], [3.87, 2.51, 8.89], [1.94, 4.66, 10.29], [1.94, 1.99, 10.69], [0.0, 1.38, 10.89], [1.94, 3.75, 12.1], [0.0, 3.16, 12.24], [0.0, 0.48, 12.71], [0.0, 2.02, 14.05], [1.94, 2.69, 14.05], [0.0, 0.48, 15.4], [0.0, 3.16, 15.86], [1.94, 3.75, 16.0], [3.87, 1.37, 17.24], [1.94, 1.96, 17.38], [1.94, 4.64, 17.84], [1.94, 3.1, 19.19], [0.0, 2.43, 19.19], [1.94, 4.64, 20.53], [1.94, 1.96, 21.0], [3.87, 1.37, 21.14], [1.94, 3.75, 22.37], [0.0, 3.16, 22.51], [0.0, 0.48, 22.98], [0.0, 2.02, 24.32], [1.94, 2.69, 24.32], [0.0, 0.48, 25.67], [0.0, 3.16, 26.14], [1.94, 3.75, 26.28], [0.01, 1.38, 27.48], [1.94, 1.98, 27.68], [1.88, 4.67, 28.13], [1.94, 3.17, 29.52], [3.87, 2.48, 29.42], [2.22, 4.65, 30.91], [1.9, 2.04, 31.29], [3.84, 1.41, 31.19], [1.93, 6.58, 7.22], [3.87, 7.14, 6.95], [3.87, 9.94, 7.68], [3.87, 8.36, 8.78], [1.94, 7.63, 8.89], [0.0, 9.78, 10.29], [3.87, 7.11, 10.69], [1.94, 6.5, 10.89], [0.0, 8.87, 12.1], [1.94, 8.28, 12.24], [1.94, 5.6, 12.71], [1.94, 7.14, 14.05], [0.0, 7.81, 14.05], [1.94, 5.6, 15.4], [1.94, 8.28, 15.86], [0.0, 8.87, 16.0], [1.94, 6.49, 17.24], [0.0, 7.08, 17.38], [3.87, 9.76, 17.84], [3.87, 8.22, 19.19], [1.94, 7.55, 19.19], [3.87, 9.76, 20.53], [0.0, 7.08, 21.0], [1.94, 6.49, 21.14], [0.0, 8.87, 22.37], [1.94, 8.28, 22.51], [1.94, 5.6, 22.98], [1.94, 7.14, 24.32], [0.0, 7.81, 24.32], [1.94, 5.6, 25.67], [1.94, 8.28, 26.14], [0.0, 8.87, 26.28], [1.94, 6.5, 27.49], [3.87, 7.09, 27.67], [0.03, 9.77, 28.11], [0.02, 8.25, 29.47], [1.95, 7.53, 29.49], [3.83, 9.8, 30.73], [0.03, 7.2, 31.35], [1.98, 6.48, 31.3], [1.88, 1.02, 46.81], [1.88, 8.83, 46.63], [3.82, 2.26, 45.89], [3.81, 9.91, 45.39], [1.88, 0.8, 44.46], [1.88, 8.41, 44.17], [3.82, 1.51, 43.31], [3.82, 9.06, 42.9], [1.88, 10.22, 42.06], [1.88, 7.66, 41.57], [3.82, 1.37, 40.73], [3.81, 9.18, 40.36], [1.88, 0.72, 39.46], [1.88, 8.53, 39.09], [3.82, 2.24, 38.25], [3.82, 9.92, 37.75], [1.89, 0.88, 36.91], [1.88, 8.35, 36.59], [3.83, 1.56, 35.71], [3.82, 8.95, 35.33], [1.88, 10.11, 34.44], [1.92, 7.59, 33.92], [3.8, 0.92, 33.6], [3.84, 9.03, 32.6], [1.88, 6.14, 46.81], [1.88, 3.71, 46.63], [3.82, 7.38, 45.89], [3.81, 4.79, 45.39], [1.88, 5.92, 44.46], [1.88, 3.29, 44.17], [3.82, 6.63, 43.31], [3.82, 3.94, 42.9], [1.88, 5.1, 42.06], [1.88, 2.54, 41.57], [3.82, 6.49, 40.73], [3.81, 4.06, 40.36], [1.88, 5.84, 39.46], [1.88, 3.41, 39.09], [3.82, 7.36, 38.25], [3.82, 4.79, 37.76], [1.88, 5.91, 36.87], [1.88, 3.36, 36.5], [3.82, 6.52, 35.64], [3.81, 3.83, 34.97], [1.86, 4.96, 34.26], [1.83, 2.42, 33.35], [3.87, 6.45, 33.21], [3.74, 4.25, 32.45]], "relaxed_positions_A": [[3.87, 1.46, 7.22], [1.93, 2.02, 6.95], [1.94, 4.82, 7.68], [1.94, 3.24, 8.78], [3.87, 2.51, 8.89], [1.94, 4.66, 10.29], [1.94, 1.99, 10.69], [0.0, 1.38, 10.89], [1.94, 3.75, 12.1], [0.0, 3.16, 12.24], [0.0, 0.48, 12.71], [0.0, 2.02, 14.05], [1.94, 2.69, 14.05], [0.0, 0.48, 15.4], [0.0, 3.16, 15.86], [1.94, 3.75, 16.0], [3.87, 1.37, 17.24], [1.94, 1.96, 17.38], [1.94, 4.64, 17.84], [1.94, 3.1, 19.19], [0.0, 2.43, 19.19], [1.94, 4.64, 20.53], [1.94, 1.96, 21.0], [3.87, 1.37, 21.14], [1.94, 3.75, 22.37], [0.0, 3.16, 22.51], [0.0, 0.48, 22.98], [0.0, 2.02, 24.32], [1.94, 2.69, 24.32], [0.0, 0.48, 25.67], [0.0, 3.16, 26.14], [1.94, 3.75, 26.28], [0.0, 1.38, 27.49], [1.94, 1.97, 27.63], [1.9, 4.66, 28.13], [1.94, 3.17, 29.49], [3.87, 2.47, 29.37], [2.13, 4.62, 30.91], [1.91, 2.03, 31.22], [3.85, 1.41, 31.17], [1.93, 6.58, 7.22], [3.87, 7.14, 6.95], [3.87, 9.94, 7.68], [3.87, 8.36, 8.78], [1.94, 7.63, 8.89], [0.0, 9.78, 10.29], [3.87, 7.11, 10.69], [1.94, 6.5, 10.89], [0.0, 8.87, 12.1], [1.94, 8.28, 12.24], [1.94, 5.6, 12.71], [1.94, 7.14, 14.05], [0.0, 7.81, 14.05], [1.94, 5.6, 15.4], [1.94, 8.28, 15.86], [0.0, 8.87, 16.0], [1.94, 6.49, 17.24], [0.0, 7.08, 17.38], [3.87, 9.76, 17.84], [3.87, 8.22, 19.19], [1.94, 7.55, 19.19], [3.87, 9.76, 20.53], [0.0, 7.08, 21.0], [1.94, 6.49, 21.14], [0.0, 8.87, 22.37], [1.94, 8.28, 22.51], [1.94, 5.6, 22.98], [1.94, 7.14, 24.32], [0.0, 7.81, 24.32], [1.94, 5.6, 25.67], [1.94, 8.28, 26.14], [0.0, 8.87, 26.28], [1.94, 6.51, 27.5], [3.87, 7.1, 27.65], [0.01, 9.76, 28.12], [0.01, 8.24, 29.48], [1.95, 7.53, 29.48], [3.84, 9.77, 30.82], [0.03, 7.19, 31.31], [1.97, 6.45, 31.34], [1.9, 0.96, 46.85], [1.9, 8.78, 46.67], [3.84, 2.21, 45.93], [3.83, 9.86, 45.43], [1.9, 0.75, 44.5], [1.9, 8.36, 44.21], [3.84, 1.46, 43.35], [3.84, 9.01, 42.94], [1.9, 10.16, 42.1], [1.9, 7.61, 41.61], [3.84, 1.31, 40.77], [3.83, 9.13, 40.4], [1.9, 0.67, 39.5], [1.9, 8.48, 39.13], [3.84, 2.19, 38.29], [3.84, 9.88, 37.79], [1.91, 0.82, 36.96], [1.9, 8.26, 36.65], [3.85, 1.45, 35.74], [3.84, 8.9, 35.42], [1.9, 10.04, 34.47], [1.92, 7.53, 33.88], [3.82, 0.88, 33.6], [3.85, 8.94, 32.65], [1.9, 6.08, 46.85], [1.9, 3.66, 46.67], [3.84, 7.33, 45.93], [3.83, 4.74, 45.43], [1.9, 5.87, 44.5], [1.9, 3.24, 44.21], [3.84, 6.58, 43.35], [3.84, 3.89, 42.94], [1.9, 5.04, 42.1], [1.9, 2.49, 41.61], [3.84, 6.43, 40.77], [3.83, 4.01, 40.4], [1.9, 5.79, 39.5], [1.9, 3.36, 39.13], [3.84, 7.31, 38.29], [3.84, 4.74, 37.81], [1.9, 5.83, 36.89], [1.9, 3.3, 36.54], [3.84, 6.47, 35.66], [3.83, 3.69, 34.89], [1.88, 4.86, 34.31], [1.87, 2.3, 33.24], [3.86, 6.32, 33.28], [3.76, 4.21, 32.4]], "largest_force_eV_per_A": 0.065}, "run_times": ["structure search with the learned potential PET-MAD and D3 (128 atoms): 224 s on 16 vCPUs (Intel Xeon).", "r²SCAN+rVV10 potentials and edges of a bulk crystal in our DFT code (16 atoms): 6 s on 16 vCPUs (AMD EPYC).", "HSE06 band edges of a bulk crystal in our DFT code (16 atoms): 13 s on 16 vCPUs (AMD EPYC).", "r²SCAN+rVV10 relaxation of a slab in our DFT code, 3 runs (48 to 128 atoms): 46 to 781 s each on 16 vCPUs (AMD EPYC, Intel Xeon).", "r²SCAN+rVV10 single point of a slab in our DFT code, 3 runs (48 to 128 atoms): 49 to 268 s each on 16 vCPUs (AMD EPYC)."]}